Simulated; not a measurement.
{"material": "P6/mmm FeSn(0001) on Pnma SrCaSn(100)", "family": "metals on semiconductors and insulators", "design": {"substrate": "SrCaSn", "film": "FeSn", "fit": 1}, "method": "One abrupt interface between two stoichiometric slabs in vacuum, at 0 K, with the film strained to the substrate. Indices are on the axes of each space group's standard setting. Each crystal was relaxed beforehand in r²SCAN+rVV10 in VASP. The learned potential PET-MAD ranked its faces and endings, and with D3 chose the arrangement, and but for magnetic metals and some other magnets set the film's thinning and inner displacements and each slab's far face, which DFT holds as they are. r²SCAN+rVV10 in our DFT code (PAW, 480 eV, dipole correction) relaxed up to 6 Å on each side of the interface, and the same atoms of each slab alone, for up to three pairs of endings. The values are those of the pair with the highest work of separation less the cost of its two cuts, which is the potential's less what the bare slabs gain in DFT. Band edges are those of the unstrained bulk crystals in HSE06, plus any spin–orbit shift from r²SCAN in VASP, lined up by the atoms' potentials in each slab's middle, and followed to the interface along any field there.", "check_against_measurements": {"summary": "The barriers were compared with published measurements on 249 pairs, whatever face was measured and with a pair's two barriers related by its measured gap, and were 0.45 eV off for electrons and 0.53 for holes (root mean square), with the largest misses on wide gaps. Their differences between two substrates under one metal beat predicting none, though for electrons only narrowly without the gaps of over 5 eV, but those between two metals on one substrate didn't: they were 0.44 eV off against 0.38, though 70% of those measured at 0.2 eV or more had the right sign. The works were compared with those of 62 pairs, mostly from liquid drops on ceramics or glass and then raised by 28% (the median by which the solid metals' calculated surface energies exceed their liquids' measured surface tensions), and were 0.76 J/m² too high on average, most of all on nitrides, SiC and diamond, and their differences were worse than predicting none (1.04 against 0.54 J/m²). The dipole is unchecked. Where two metals' barriers were calculated to differ by 0.65 eV or more, the measured difference was typically a third of that, so a ranking of metals is the calculation's, and may not hold in real contacts. The 25 electron barriers that were calculated at 0.6 eV or less, with 1.5 eV or more for holes, were 0.5 eV too low on average. About a fifth of the library was added after this comparison: most of its magnets, ordered alloys and semimetals, every crystal of over 24 atoms, and those with Pr, Nd or a noble gas. Eleven electron barriers with those metals, seven of them Cr's, were then 0.77 eV off, or 0.43 without Cr on BN, which was 2.2 eV too low. Three more were stopped unfinished.", "properties": {"electron barrier": {"bar": "missed, with an error in a change of substrate of 0.63 eV, against a bar of 0.40 and 1.31 for predicting no change", "least_change_taken_as_resolved": "0.65 eV"}, "hole barrier": {"bar": "missed, with an error in a change of substrate of 0.80 eV, against a bar of 0.40 and 1.71 for predicting no change", "least_change_taken_as_resolved": "0.8 eV"}}, "failed": {"a barrier's change between two metals on one substrate": "an error of 0.44 eV, against a bar of 0.40 and 0.38 for predicting no change", "work of separation": "an error in a change of 1.04 J/m², against a bar of 0.45 and 0.54 for predicting no change"}}, "known_limit": "Against measurements of liquid metals on crystals with a gap, this method's works of separation did worse than predicting no change. They are those of ideal, clean faces, and can be many times the measured ones, above all on diamond, SiC and nitrides.", "warnings": ["r²SCAN often makes a magnetic metal's moments too large, as it may FeSn's.", "Nothing tests how far the two crystals would react in time, or whether this interface could be grown. Other faces, endings or oxygen contents can give very different values."], "substrate": {"formula": "SrCaSn", "space_group": "Pnma", "lattice_lengths_A": [8.417, 5.141, 9.607], "face": "(100)", "cells_in_the_ending": 1, "outer_planes_before_relaxing": "Sr, Ca at 1.1 Å, Sn₂ at 1.9 Å, Ca at 2.8 Å", "on_the_relaxed_bare_face": "each element's outermost atom lies at a depth of 0.0 Å for Sr, 0.6 Å for Ca and 1.3 Å for Sn", "hse06_gap_eV": 0.62, "r2scan_rvv10_gap_without_spin_orbit_coupling_eV": 0.57, "spin_orbit_coupling_included": true, "bare_ionisation_energy_eV": 2.39, "bare_electron_affinity_eV": 1.77}, "film": {"formula": "FeSn", "space_group": "P6/mmm", "lattice_lengths_A": [5.29, 5.29, 4.48], "face": "(0001)", "cells_in_the_ending": 1, "outer_planes_before_relaxing": "Fe₃Sn, Sn₂ at 2.2 Å", "on_the_relaxed_bare_face": "each element's outermost atom lies at a depth of 0.0 Å for Sn and 0.4 Å for Fe", "note": "The lattice lengths are the unstrained crystal's, and the bare levels the strained film's.", "bare_work_function_eV": 4.71}, "fit": "2 cells of FeSn(0001) on 1 of SrCaSn(100), with [11-20] along [010], in 49.4 Å² and 72 atoms; the film is strained by +4.9% and −2.8% in the plane and −1.1% along its normal", "values": {"electron_barrier_eV": 0.48, "hole_barrier_eV": 0.14, "work_of_separation_J_per_m2": 1.37, "shortest_distance_across_A": 3.03, "interface_dipole_eV": 2.46}, "standard_errors": {}, "definitions": {"electron_barrier_eV": "The substrate's conduction edge less the Fermi level.", "hole_barrier_eV": "The Fermi level less the substrate's valence edge.", "work_of_separation_J_per_m2": "The energy to part the interface into two relaxed slabs, with the film still strained.", "shortest_distance_across_A": "The shortest distance between an atom of the substrate and one of the film.", "interface_dipole_eV": "How far joining raises the film's levels against the substrate's, from where a common vacuum level puts them."}, "search": ["the learned potential PET-MAD, with D3's dispersion, relaxed 32 placings of 3 pairs of endings, and has a work of separation of 1.29 J/m² for this one", "SrCaSn ends, before relaxing and in one cell of its face, in Sr, Ca at 1.1 Å, Sn₂ at 1.9 Å, Ca at 2.8 Å", "FeSn ends, before relaxing and in one cell of its face, in Fe₃Sn, Sn₂ at 2.2 Å", "the potential has no spin, and was given Cr in place of Fe", "in the search, magnetic FeSn kept its bulk's structure throughout"], "other_endings": ["in the same DFT with FeSn ending in Sn, Fe₃Sn at 2.2 Å (the cut goes through a plane of Sn₂, and leaves it partly filled, with Sn), which ranks 0.07 J/m² behind: electron barrier 0.19 eV, hole barrier 0.43 eV, dipole +2.73 eV and work of separation 1.49 J/m², with a bare work function of 4.69 eV for FeSn and Sn–Sn nearest across (its joined cell's furthest atom, of Ca, moved 0.72 Å)", "in the same DFT with FeSn ending in Sn₂, Fe₃Sn at 2.2 Å, which ranks 0.53 J/m² behind: electron barrier 0.05 eV, hole barrier 0.57 eV, dipole +2.80 eV and work of separation 0.94 J/m², with a bare work function of 4.62 eV for FeSn and Sn–Ca nearest across (its joined cell's furthest atom, of Ca, moved 0.78 Å; less sure, for charge in r²SCAN's own bands)"], "bonding": "shortest distance across 3.03 Å (Fe–Sr, the film's atom first); contacts within 1.17 times their covalent radii and 0.7 Å of both atoms' shortest: Fe–Sr 6.1 per nm² at 3.03–3.24 Å, Fe–Ca 6.1 per nm² at 3.06–3.37 Å, Sn–Sn 4.0 per nm² at 3.12–3.17 Å, Sn–Ca 4.0 per nm² at 3.44–3.55 Å, Sn–Sr 6.1 per nm² at 3.45–3.69 Å", "magnetism": ["bulk FeSn is ferromagnetic, with 2.5 µB on Fe and 2.4 µB for each formula unit, which came lowest from 10 collinear starts in VASP's r²SCAN before it was relaxed, by 7 meV for each magnetic atom; longer and non-collinear orders weren't tried, and the real crystal's may differ", "in our DFT code's spheres, which differ from VASP's, its magnetic atoms nearest the interface have 2.8 to 3.0 µB on Fe, against 2.8 to 2.9 µB on Fe at the bare face; inside the slab they have 2.5 to 2.6 µB on Fe", "with spins started as in the bulk, the joined cell has 44.7 µB, and its parts 44.1"], "moments_of_the_structures_atoms_bohr_magnetons": [0.0, 0.0, 0.0, 0.0, 0.0, 0.0, 0.0, 0.0, 0.0, 0.0, 0.0, 0.0, 0.0, 0.0, 0.0, 0.0, 0.0, 0.0, 0.0, 0.0, 0.0, 0.0, 0.0, -0.0, 0.0, -0.0, 0.0, 0.0, -0.0, -0.0, -0.01, -0.01, -0.02, 0.01, -0.04, -0.03, -0.05, -0.05, 2.61, 2.58, 2.61, -0.08, -0.06, -0.06, 2.6, 2.55, 2.61, -0.09, -0.05, -0.07, 2.94, 2.83, 2.82, -0.06, -0.05, -0.05, 2.61, 2.58, 2.61, -0.08, -0.06, -0.06, 2.62, 2.51, 2.61, -0.09, -0.06, -0.05, 2.86, 3.03, 2.96, -0.07], "structure": {"cell_A": [[5.141, 0.0, 0.0], [0.0, 9.607, 0.0], [0.0, 0.0, 51.2]], "symbols": "Sr Ca Sn Sn Ca Sr Sr Ca Sn Sn Ca Sr Sr Ca Sn Sn Ca Sr Sr Ca Sn Sn Ca Sr Sr Ca Sn Sn Ca Sr Sr Ca Sn Sn Ca Sr Sn Sn Fe Fe Fe Sn Sn Sn Fe Fe Fe Sn Sn Sn Fe Fe Fe Sn Sn Sn Fe Fe Fe Sn Sn Sn Fe Fe Fe Sn Sn Sn Fe Fe Fe Sn", "substrate_atoms": 36, "positions_from_the_learned_potential_A": [[1.28, 7.88, 6.69], [1.28, 3.96, 7.33], [3.86, 5.95, 7.95], [1.28, 1.1, 8.54], [3.86, 9.06, 9.18], [3.86, 3.09, 10.15], [1.29, 6.58, 10.58], [1.28, 0.69, 11.69], [3.86, 8.55, 12.39], [1.29, 3.75, 12.63], [3.86, 5.48, 13.36], [3.86, 1.75, 14.43], [1.29, 7.86, 14.8], [1.29, 4.12, 15.87], [3.86, 5.86, 16.6], [1.29, 1.05, 16.84], [3.86, 8.93, 17.57], [3.86, 3.05, 18.64], [1.29, 6.56, 19.0], [1.29, 0.68, 20.08], [3.86, 8.55, 20.81], [1.29, 3.75, 21.04], [3.86, 5.48, 21.78], [3.86, 1.75, 22.85], [1.29, 7.86, 23.21], [1.29, 4.12, 24.29], [3.86, 5.86, 25.02], [1.29, 1.05, 25.25], [3.85, 8.92, 25.94], [3.85, 3.05, 27.13], [1.29, 6.44, 27.56], [1.28, 0.46, 28.52], [3.85, 8.38, 28.97], [1.26, 3.63, 29.57], [3.89, 5.7, 30.66], [3.85, 1.66, 30.77], [2.73, 0.72, 44.51], [0.16, 2.32, 44.51], [1.44, 1.52, 42.29], [0.16, 3.92, 42.29], [4.01, 1.52, 42.29], [2.73, 3.92, 42.29], [2.73, 0.72, 40.08], [0.16, 2.32, 40.08], [1.44, 1.52, 37.86], [0.16, 3.92, 37.86], [4.01, 1.52, 37.86], [2.73, 3.92, 37.86], [2.73, 0.72, 35.65], [0.16, 2.32, 35.65], [1.44, 1.52, 33.43], [0.16, 3.92, 33.43], [4.01, 1.52, 33.43], [2.73, 3.92, 33.43], [0.16, 5.52, 44.51], [2.73, 7.12, 44.51], [4.01, 6.32, 42.29], [2.73, 8.72, 42.29], [1.44, 6.32, 42.29], [0.16, 8.72, 42.29], [0.16, 5.52, 40.08], [2.73, 7.12, 40.08], [4.01, 6.32, 37.86], [2.73, 8.72, 37.86], [1.44, 6.32, 37.86], [0.16, 8.72, 37.86], [0.16, 5.52, 35.65], [2.73, 7.12, 35.65], [4.01, 6.32, 33.43], [2.73, 8.72, 33.43], [1.44, 6.32, 33.43], [0.16, 8.72, 33.43]], "relaxed_positions_A": [[1.28, 7.88, 6.69], [1.28, 3.96, 7.33], [3.86, 5.95, 7.95], [1.28, 1.1, 8.54], [3.86, 9.06, 9.18], [3.86, 3.09, 10.15], [1.29, 6.58, 10.58], [1.28, 0.69, 11.69], [3.86, 8.55, 12.39], [1.29, 3.75, 12.63], [3.86, 5.48, 13.36], [3.86, 1.75, 14.43], [1.29, 7.86, 14.8], [1.29, 4.12, 15.87], [3.86, 5.86, 16.6], [1.29, 1.05, 16.84], [3.86, 8.93, 17.57], [3.86, 3.05, 18.64], [1.29, 6.56, 19.0], [1.29, 0.68, 20.08], [3.86, 8.55, 20.81], [1.29, 3.75, 21.04], [3.86, 5.48, 21.78], [3.86, 1.75, 22.85], [1.29, 7.86, 23.21], [1.29, 4.12, 24.29], [3.86, 5.86, 25.02], [1.29, 1.05, 25.25], [3.86, 8.9, 26.01], [3.87, 3.06, 27.01], [1.29, 6.49, 27.52], [1.3, 0.51, 28.51], [3.87, 8.42, 29.17], [1.31, 3.67, 29.33], [3.82, 5.54, 30.56], [3.87, 1.92, 30.72], [1.46, 0.49, 44.49], [-1.11, 2.09, 44.49], [0.18, 1.29, 42.28], [-1.11, 3.7, 42.28], [2.75, 1.29, 42.28], [1.46, 3.7, 42.28], [1.46, 0.49, 40.06], [-1.11, 2.09, 40.06], [0.18, 1.29, 37.85], [-1.11, 3.7, 37.85], [2.75, 1.29, 37.85], [1.46, 3.7, 37.85], [1.45, 0.4, 35.61], [-1.08, 2.13, 35.61], [0.17, 1.26, 33.34], [-1.12, 3.74, 33.4], [2.72, 1.25, 33.45], [1.43, 3.72, 32.45], [-1.11, 5.3, 44.49], [1.46, 6.9, 44.49], [2.75, 6.1, 42.28], [1.46, 8.5, 42.28], [0.18, 6.1, 42.28], [-1.11, 8.5, 42.28], [-1.11, 5.3, 40.06], [1.46, 6.9, 40.06], [2.75, 6.1, 37.85], [1.46, 8.5, 37.85], [0.18, 6.1, 37.85], [-1.11, 8.5, 37.85], [-1.09, 5.28, 35.61], [1.45, 6.98, 35.57], [2.77, 6.11, 33.38], [1.46, 8.57, 33.2], [0.15, 6.1, 33.27], [-1.11, 8.48, 32.33]], "largest_force_eV_per_A": 0.029}, "notes_on_the_results": {"warnings": ["Real FeSn is an antiferromagnet, whose ferromagnetic layers alternate in direction."]}, "run_times": ["structure search with the learned potential PET-MAD and D3 (72 atoms): 146 s on 16 vCPUs (AMD EPYC).", "r²SCAN+rVV10 potentials and edges of a bulk crystal in our DFT code (12 atoms): 11 s on 16 vCPUs (AMD EPYC).", "HSE06 band edges of a bulk crystal in our DFT code (12 atoms): 14 s on 16 vCPUs (AMD EPYC).", "r²SCAN+rVV10 relaxation of a slab in our DFT code, 8 runs (36 to 72 atoms): 46 to 3,526 s each on 16 vCPUs (Intel Xeon).", "r²SCAN+rVV10 single point of a slab in our DFT code, 3 runs (72 atoms): 342 to 865 s each on 60 vCPUs (Intel Xeon).", "r²SCAN+rVV10 single point of a slab in our DFT code, 4 runs (36 atoms): 66 to 135 s each on 16 vCPUs (Intel Xeon)."]}